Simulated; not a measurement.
{"series": "Pairs of N on a site of O with a defect on a site of Hf in monoclinic HfO2, at the charge 0", "what_changes": "the partner", "about": "These values are gathered from the members' own records, and the series may have further members that aren't given here. A pair of members is compared in the methods that have both. The methods disagree on it if two put it in opposite orders, each by more than any stated margin, and it's otherwise too close to tell if one is within that margin. Signs are counted likewise. A percentage is null where the mean size is within the margin. Agreement between methods doesn't show that they're right.", "quantities": [{"quantity": "the relaxation volume, in Å³", "methods_and_checks": ["Plane-wave PAW DFT, from supercells' stresses, with each method on its own lattice. Against measurements, and as a share of their mean size, HSE06 missed the volumes of 12 dopants in Si, Ge, GaAs and diamond by 20% on average, the pressure shifts of 16 levels in Si, Ge, GaAs and InP by 19%, and the traceless dipoles of 6 defects in Si and diamond by 26%, with every clear sign right. Most of those levels' shifts are largely the band's own. No other host was checked, and so no oxide or nitride."], "members": [{"member": "Ca on a site of Hf", "HSE06": 6.4, "DD-r²SCAN": 6.9, "r²SCAN": 7.0}, {"member": "Mg on a site of Hf", "HSE06": 0.6, "DD-r²SCAN": 1.7, "r²SCAN": 1.5}, {"member": "Nb on a site of Hf", "HSE06": -2.4, "DD-r²SCAN": -2.0, "r²SCAN": -1.7}, {"member": "Ta on a site of Hf", "HSE06": -2.4, "DD-r²SCAN": -2.0, "r²SCAN": -1.9}], "agreement": {"margin": 0.7, "all methods": {"on_each_member's_sign": {"agree": 3, "disagree": 0, "too_close_to_tell": 1}, "on_each_pair's_order": {"agree": 5, "disagree": 0, "too_close_to_tell": 1}}, "DD-r²SCAN against HSE06": {"on_each_member's_sign": {"agree": 3, "disagree": 0, "too_close_to_tell": 1}, "on_each_pair's_order": {"agree": 5, "disagree": 0, "too_close_to_tell": 1}, "mean_difference": 0.6, "mean_absolute_difference_as_percent_of_the_mean_size": 20.3, "mean_absolute_difference_in_changes_between_members_as_percent_of_their_mean_size": 7.5}, "r²SCAN against HSE06": {"on_each_member's_sign": {"agree": 3, "disagree": 0, "too_close_to_tell": 1}, "on_each_pair's_order": {"agree": 5, "disagree": 0, "too_close_to_tell": 1}, "mean_difference": 0.675, "mean_absolute_difference_as_percent_of_the_mean_size": 22.9, "mean_absolute_difference_in_changes_between_members_as_percent_of_their_mean_size": 4.4}}}]}